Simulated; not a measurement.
{"series": "Rh clusters on bare MgO(100)", "what_changes": "the number of atoms", "about": "These values are gathered from the members' own records, and the series may have further members that aren't given here. A pair of members is compared in the methods that have both. The methods disagree on it if two put it in opposite orders, each by more than any stated margin, and it's otherwise too close to tell if one is within that margin. Signs are counted likewise. A percentage is null where the mean size is within the margin. Agreement between methods doesn't show that they're right.", "quantities": [{"quantity": "heaped less flat, for the whole cluster (positive if flat is lower), in eV", "methods_and_checks": ["Slab DFT in our DFT code, on the lowest flat and heaped clusters that a search with learned potentials and DFT found. Each semilocal method relaxed those, and any hybrid's or VASP's values are single points. A positive binding is a gain. One that breaks or much stretches a bond of the slab counts as reacted, and is used only where no other was found, or where most clusters react. A cluster is heaped if an atom sits on top of others, or stands over 1.2 Å above one and clearly further from the slab, so an upright one counts. Any other is called flat, and can be tilted, puckered or even three-dimensional. Either may be a saddle. This method missed our own marks against measurements. In r²SCAN+rVV10, dimers' binding on metals had a median error of 47% (0.09 eV; always guessing the measured median gives 34%), too strong in 6 of 14, with the right sign in 10 of 11 changes over 0.1 eV. Lone atoms' binding, nearly all on metals, had a median error of 26% (0.53 eV; always guessing the measured median gives 15%), too strong in 21 of 26, with the right sign in 48 of 62 changes over 0.1 eV. Whether the flat cluster of six is the lower gave the observed wetting in 50 of 59 pairs, and wrongly said 'wets' in 9 and 'does not wet' in 0, while guessing that metals alone are wetted gets 50. No nitride, silica or passivated face was among these. The search can miss a form's lowest cluster, and the slab, its mesh or a sheet's cell can be too small. A search of twice the effort from another seed, on 25 random pairs whose surface mostly stays intact, ended over 0.1 eV lower for 8 of 129 structures and as much higher for 1 (by at most 1.2 eV, or 11% of that one's binding against free atoms). It found 6 forms that the first hadn't, and missed 3. With a denser mesh (and a metal one layer thicker) or a wider sheet, the binding per atom of 12 clusters of four against free atoms moved by at most 0.09 eV (2%). Heaped less flat moved by at most 0.11 eV (10% of its mean size), but for one case whose new search missed the lowest heap, by 2.0 eV."], "members": [{"member": "2 atoms", "r²SCAN+rVV10": 0.52, "PBEsol": 0.49, "rev-vdW-DF2": 0.35, "HSE06+D3(BJ)": 0.51}, {"member": "3 atoms", "r²SCAN+rVV10": -0.07, "PBEsol": -0.56, "rev-vdW-DF2": -0.52}, {"member": "4 atoms", "r²SCAN+rVV10": -0.31, "PBEsol": -0.71, "rev-vdW-DF2": -0.72, "HSE06+D3(BJ)": 0.03}, {"member": "5 atoms", "note": "Its flat form's atoms differ in height by 1.0 Å, so that form isn't a level layer.", "r²SCAN+rVV10": -1.67, "PBEsol": -1.85, "rev-vdW-DF2": -1.69}, {"member": "6 atoms", "note": "Its own record lists doubts.", "r²SCAN+rVV10": -2.15, "PBEsol": -2.47, "rev-vdW-DF2": -2.36, "HSE06+D3(BJ)": -1.53}], "agreement": {"margin": 0.05, "all methods": {"on_each_member's_sign": {"agree": 4, "disagree": 0, "too_close_to_tell": 1}, "on_each_pair's_order": {"agree": 10, "disagree": 0}}, "PBEsol against r²SCAN+rVV10": {"on_each_member's_sign": {"agree": 5, "disagree": 0}, "on_each_pair's_order": {"agree": 10, "disagree": 0}, "mean_difference": -0.284, "mean_absolute_difference_as_percent_of_the_mean_size": 30.1, "mean_absolute_difference_in_changes_between_members_as_percent_of_their_mean_size": 16.4}, "rev-vdW-DF2 against r²SCAN+rVV10": {"on_each_member's_sign": {"agree": 5, "disagree": 0}, "on_each_pair's_order": {"agree": 10, "disagree": 0}, "mean_difference": -0.252, "mean_absolute_difference_as_percent_of_the_mean_size": 26.7, "mean_absolute_difference_in_changes_between_members_as_percent_of_their_mean_size": 15.9}, "HSE06+D3(BJ) against r²SCAN+rVV10": {"on_each_member's_sign": {"agree": 2, "disagree": 0, "too_close_to_tell": 1}, "on_each_pair's_order": {"agree": 3, "disagree": 0}, "mean_difference": 0.317, "mean_absolute_difference_as_percent_of_the_mean_size": 32.6, "mean_absolute_difference_in_changes_between_members_as_percent_of_their_mean_size": 23.6}}}, {"quantity": "binding of the last atom, against a lone adatom, in eV", "methods_and_checks": ["Slab DFT in our DFT code, on the lowest flat and heaped clusters that a search with learned potentials and DFT found. Each semilocal method relaxed those, and any hybrid's or VASP's values are single points. A positive binding is a gain. One that breaks or much stretches a bond of the slab counts as reacted, and is used only where no other was found, or where most clusters react. A cluster is heaped if an atom sits on top of others, or stands over 1.2 Å above one and clearly further from the slab, so an upright one counts. Any other is called flat, and can be tilted, puckered or even three-dimensional. Either may be a saddle. This method missed our own marks against measurements. In r²SCAN+rVV10, dimers' binding on metals had a median error of 47% (0.09 eV; always guessing the measured median gives 34%), too strong in 6 of 14, with the right sign in 10 of 11 changes over 0.1 eV. Lone atoms' binding, nearly all on metals, had a median error of 26% (0.53 eV; always guessing the measured median gives 15%), too strong in 21 of 26, with the right sign in 48 of 62 changes over 0.1 eV. Whether the flat cluster of six is the lower gave the observed wetting in 50 of 59 pairs, and wrongly said 'wets' in 9 and 'does not wet' in 0, while guessing that metals alone are wetted gets 50. No nitride, silica or passivated face was among these. The search can miss a form's lowest cluster, and the slab, its mesh or a sheet's cell can be too small. A search of twice the effort from another seed, on 25 random pairs whose surface mostly stays intact, ended over 0.1 eV lower for 8 of 129 structures and as much higher for 1 (by at most 1.2 eV, or 11% of that one's binding against free atoms). It found 6 forms that the first hadn't, and missed 3. With a denser mesh (and a metal one layer thicker) or a wider sheet, the binding per atom of 12 clusters of four against free atoms moved by at most 0.09 eV (2%). Heaped less flat moved by at most 0.11 eV (10% of its mean size), but for one case whose new search missed the lowest heap, by 2.0 eV."], "members": [{"member": "2 atoms", "r²SCAN+rVV10": 1.79, "PBEsol": 2.03, "rev-vdW-DF2": 1.85, "HSE06+D3(BJ)": 1.28}, {"member": "3 atoms", "r²SCAN+rVV10": 2.12, "PBEsol": 2.63, "rev-vdW-DF2": 2.46}, {"member": "4 atoms", "r²SCAN+rVV10": 2.53, "PBEsol": 2.84, "rev-vdW-DF2": 2.69}, {"member": "5 atoms", "note": "Its flat form's atoms differ in height by 1.0 Å, so that form isn't a level layer.", "r²SCAN+rVV10": 3.24, "PBEsol": 3.71, "rev-vdW-DF2": 3.3}, {"member": "6 atoms", "note": "Its own record lists doubts.", "r²SCAN+rVV10": 2.82, "PBEsol": 3.21, "rev-vdW-DF2": 3.03}], "agreement": {"margin": 0.05, "all methods": {"on_each_member's_sign": {"agree": 5, "disagree": 0}, "on_each_pair's_order": {"agree": 10, "disagree": 0}}, "PBEsol against r²SCAN+rVV10": {"on_each_member's_sign": {"agree": 5, "disagree": 0}, "on_each_pair's_order": {"agree": 10, "disagree": 0}, "mean_difference": 0.384, "mean_absolute_difference_as_percent_of_the_mean_size": 15.4, "mean_absolute_difference_in_changes_between_members_as_percent_of_their_mean_size": 19.4}, "rev-vdW-DF2 against r²SCAN+rVV10": {"on_each_member's_sign": {"agree": 5, "disagree": 0}, "on_each_pair's_order": {"agree": 10, "disagree": 0}, "mean_difference": 0.166, "mean_absolute_difference_as_percent_of_the_mean_size": 6.6, "mean_absolute_difference_in_changes_between_members_as_percent_of_their_mean_size": 19.7}}}, {"quantity": "energy per atom over the bulk metal, in eV", "methods_and_checks": ["Slab DFT in our DFT code, on the lowest flat and heaped clusters that a search with learned potentials and DFT found. Each semilocal method relaxed those, and any hybrid's or VASP's values are single points. A positive binding is a gain. One that breaks or much stretches a bond of the slab counts as reacted, and is used only where no other was found, or where most clusters react. A cluster is heaped if an atom sits on top of others, or stands over 1.2 Å above one and clearly further from the slab, so an upright one counts. Any other is called flat, and can be tilted, puckered or even three-dimensional. Either may be a saddle. This method missed our own marks against measurements. In r²SCAN+rVV10, dimers' binding on metals had a median error of 47% (0.09 eV; always guessing the measured median gives 34%), too strong in 6 of 14, with the right sign in 10 of 11 changes over 0.1 eV. Lone atoms' binding, nearly all on metals, had a median error of 26% (0.53 eV; always guessing the measured median gives 15%), too strong in 21 of 26, with the right sign in 48 of 62 changes over 0.1 eV. Whether the flat cluster of six is the lower gave the observed wetting in 50 of 59 pairs, and wrongly said 'wets' in 9 and 'does not wet' in 0, while guessing that metals alone are wetted gets 50. No nitride, silica or passivated face was among these. The search can miss a form's lowest cluster, and the slab, its mesh or a sheet's cell can be too small. A search of twice the effort from another seed, on 25 random pairs whose surface mostly stays intact, ended over 0.1 eV lower for 8 of 129 structures and as much higher for 1 (by at most 1.2 eV, or 11% of that one's binding against free atoms). It found 6 forms that the first hadn't, and missed 3. With a denser mesh (and a metal one layer thicker) or a wider sheet, the binding per atom of 12 clusters of four against free atoms moved by at most 0.09 eV (2%). Heaped less flat moved by at most 0.11 eV (10% of its mean size), but for one case whose new search missed the lowest heap, by 2.0 eV."], "members": [{"member": "2 atoms", "r²SCAN+rVV10": 3.38, "PBEsol": 3.69, "rev-vdW-DF2": 3.47}, {"member": "3 atoms", "r²SCAN+rVV10": 2.97, "PBEsol": 3.15, "rev-vdW-DF2": 2.95}, {"member": "4 atoms", "r²SCAN+rVV10": 2.66, "PBEsol": 2.83, "rev-vdW-DF2": 2.64}, {"member": "5 atoms", "note": "Its flat form's atoms differ in height by 1.0 Å, so that form isn't a level layer.", "r²SCAN+rVV10": 2.33, "PBEsol": 2.46, "rev-vdW-DF2": 2.33}, {"member": "6 atoms", "note": "Its own record lists doubts.", "r²SCAN+rVV10": 2.19, "PBEsol": 2.3, "rev-vdW-DF2": 2.17}], "agreement": {"margin": 0.04, "all methods": {"on_each_member's_sign": {"agree": 5, "disagree": 0}, "on_each_pair's_order": {"agree": 10, "disagree": 0}}, "PBEsol against r²SCAN+rVV10": {"on_each_member's_sign": {"agree": 5, "disagree": 0}, "on_each_pair's_order": {"agree": 10, "disagree": 0}, "mean_difference": 0.18, "mean_absolute_difference_as_percent_of_the_mean_size": 6.7, "mean_absolute_difference_in_changes_between_members_as_percent_of_their_mean_size": 14.9}, "rev-vdW-DF2 against r²SCAN+rVV10": {"on_each_member's_sign": {"agree": 5, "disagree": 0}, "on_each_pair's_order": {"agree": 10, "disagree": 0}, "mean_difference": 0.006, "mean_absolute_difference_as_percent_of_the_mean_size": 1.1, "mean_absolute_difference_in_changes_between_members_as_percent_of_their_mean_size": 7.9}}}]}